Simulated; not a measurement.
{"formula": "K5Hf2F13", "space_group": "C2/m", "property": "effective masses", "method": {"name": "r²SCAN without spin–orbit coupling or phonons, as the bare bands' conductivity masses, averaged over each edge's carriers at 300 K", "program": "The DFT code and BoltzTraP2 26.3.1", "known_error": "We have no test on bands as narrow as its holes', whose masses depend strongly on the functional, and whose real carriers often hop as small polarons, while in our tests the electrons' masses of 12 semiconductors were 8% off HSE06's."}, "notes": ["A carrier's mass is the harmonic mean over directions.", "The distance to the next band is the least at one k-point, among the states within 0.1 eV of the edge.", "A density-of-states mass gives the effective density of states at 300 K, and can lie under the conductivity mass where a band isn't parabolic.", "Values are capped at 50 mₑ. A heavier mass is only rough, and the interpolation's noise can make it far too light.", "Coordinates of k are in the reciprocal axes of the conventional cell.", "The remaining notes are on the crystal's structure and ground state.", "The gap of a halide in r²SCAN is typically 25 to 35% too narrow, by our tests."], "structure": {"cell": {"a": 12.491, "b": 6.077, "c": 8.946, "beta": 97.6}, "sites": [["K", "2a", 0, 0, 0], ["K", "4i", 0.1553, 0, 0.4281], ["K", "4i", 0.2786, 0, 0.8421], ["Hf", "4i", 0.4268, 0, 0.2644], ["F", "2d", 0, 0.5, 0.5], ["F", "8j", 0.0505, 0.2834, 0.2532], ["F", "8j", 0.1322, 0.2968, 0.9106], ["F", "8j", 0.1713, 0.285, 0.6409]], "relaxed_in": "r²SCAN", "starting_structure": "a guess, made by putting other elements into another crystal's structure, and relaxing or resizing it with learned potentials"}, "values": {"electron_mass_mₑ": 0.64, "electron_masses_by_direction_mₑ": {"at 17° from a": 0.63, "across that direction": 0.65}, "electron_density_of_states_mass_mₑ": 0.63, "effective_density_of_conduction_states_at_300_K_per_cm3": 1.3e+19, "conduction_bottom_at": "Γ", "distance_to_the_next_conduction_band_eV": 0.39, "hole_mass_mₑ": 27, "hole_masses_by_direction_mₑ": {"along b": 10, "at 16° from [10−1]": "over 50", "at 3° from [101]": "over 50"}, "hole_density_of_states_mass_mₑ": 23, "effective_density_of_valence_states_at_300_K_per_cm3": 2.7e+21, "valence_top_at": "zone-boundary point k = (1, 0, −0.5)", "distance_to_the_next_valence_band_eV": 0.0}, "ground_state": {"method": "r²SCAN", "program": "dft", "energy_above_hull_meV_per_atom": 1, "magnetic_order": "none"}, "notes_on_the_results": {"notes": ["Holes, whose edge lies at the zone-boundary point k = (1, 0, −0.5): 10.4 mₑ along b, 120 at 16° from [10−1] and 190 at 3° from [101], with a harmonic mean of 27.1. Their density-of-states mass, with all bands and valleys, is 22.7 mₑ. At the edge's own wavevector, the next band lies 0.01 eV lower. Among the states within 0.1 eV of the edge, that vertical distance falls to zero."]}, "run_times": {"this_property": ["r²SCAN single point with band energies, 5 runs (20 atoms, 30 k-points): from 7 s (bands at 53 k-points) to 62 s (bands at 320 k-points) on 16 vCPUs, summing to 2.4 min.", "r²SCAN single point with band energies (20 atoms, 30 k-points, bands at 1 k-point): 13 s on 4 vCPUs (Intel Xeon).", "BoltzTraP2, band interpolation and Boltzmann transport (20 atoms, 10 bands, 325 irreducible k-points): 7 s on 4 vCPUs (Intel Xeon).", "Together these used 40 vCPU-minutes."]}}